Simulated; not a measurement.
{"material": "I4₁md TaP(001) on Fd-3m Ge(111)", "family": "metals on semiconductors and insulators", "design": {"substrate": "Ge", "film": "TaP", "fit": 1}, "method": "One abrupt interface between two stoichiometric slabs in vacuum, at 0 K, with the film strained to the substrate. The bulk runs that line the slabs up are on that build too, but HSE06's edges are from an earlier one, and keep the places that they have there against the middle of r²SCAN+rVV10's gap. Indices are on the axes of each space group's standard setting. Each crystal was relaxed beforehand in r²SCAN+rVV10 in VASP. The learned potential PET-MAD ranked its faces and endings, and with D3 chose the arrangement, and but for magnetic metals and some other magnets set the film's thinning and inner displacements and each slab's far face, which DFT holds as they are. On earlier builds of our DFT code (PAW, 480 eV, dipole correction), r²SCAN+rVV10 first relaxed up to 6 Å on each side of the interface, and the same atoms of each slab alone, for up to three pairs of endings. The reported pair is the one that then had the highest work of separation less the cost of its two cuts, which is the potential's less what the bare slabs gain in DFT. The (001) of TaP is cut with its metal outermost. Wherever its bare slab's outer plane isn't yet wholly of P, the method starts that slab again with its outer bilayer slid and turned over, so that each Ta lies over an atom of P in the next bilayer, and each P over one of Ta. The film is then joined to the substrate again. PET-MAD, with D3, tries 48 placings of the two relaxed slabs as rigid bodies, and r²SCAN+rVV10 relaxes the best. That cell ends 0.17 J/m² below the first, so it's reported, and its positions from the learned potential are that placing's. In the reported joined cell, TaP's outer plane is wholly of P. The other bare slab is the search's own, and may not be its lowest. Band edges are those of the unstrained bulk crystals in HSE06, plus any spin–orbit shift, lined up by the atoms' potentials in each slab's middle, and followed to the interface along any field there. The spin–orbit shifts of Ge are from r²SCAN in VASP.", "check_against_measurements": {"summary": "The barriers were compared with published measurements on 249 pairs, whatever face was measured and with a pair's two barriers related by its measured gap, and were 0.45 eV off for electrons and 0.53 for holes (root mean square), with the largest misses on wide gaps. Their differences between two substrates under one metal beat predicting none, though for electrons only narrowly without the gaps of over 5 eV, but those between two metals on one substrate didn't: they were 0.44 eV off against 0.38, though 70% of those measured at 0.2 eV or more had the right sign. The works were compared with those of 62 pairs, mostly from liquid drops on ceramics or glass and then raised by 28% (the median by which the solid metals' calculated surface energies exceed their liquids' measured surface tensions), and were 0.76 J/m² too high on average, most of all on nitrides, SiC and diamond, and their differences were worse than predicting none (1.04 against 0.54 J/m²). The dipole is unchecked. Where two metals' barriers were calculated to differ by 0.65 eV or more, the measured difference was typically a third of that, so a ranking of metals is the calculation's, and may not hold in real contacts. The 25 electron barriers that were calculated at 0.6 eV or less, with 1.5 eV or more for holes, were 0.5 eV too low on average. About a fifth of the library was added after this comparison: most of its magnets, ordered alloys and semimetals, every crystal of over 24 atoms, and those with Pr, Nd or a noble gas. Eleven electron barriers with those metals, seven of them Cr's, were then 0.77 eV off, or 0.43 without Cr on BN, which was 2.2 eV too low. Three more were stopped unfinished.", "properties": {"electron barrier": {"bar": "missed, with an error in a change of substrate of 0.63 eV, against a bar of 0.40 and 1.31 for predicting no change", "least_change_taken_as_resolved": "0.65 eV"}, "hole barrier": {"bar": "missed, with an error in a change of substrate of 0.80 eV, against a bar of 0.40 and 1.71 for predicting no change", "least_change_taken_as_resolved": "0.8 eV"}}, "failed": {"a barrier's change between two metals on one substrate": "an error of 0.44 eV, against a bar of 0.40 and 0.38 for predicting no change", "work of separation": "an error in a change of 1.04 J/m², against a bar of 0.45 and 0.54 for predicting no change"}}, "known_limit": "Against measurements of liquid metals on crystals with a gap, this method's works of separation did worse than predicting no change. They are those of ideal, clean faces, and can be many times the measured ones, above all on diamond, SiC and nitrides. Our DFT code often warns that a k-mesh, which is shifted off Γ, lacks the crystal's symmetry. For 107 bulk crystals with that warning, the HSE06 gaps were within 0.1 eV of VASP's. Its effect on the slabs is untested.", "warnings": ["Nothing tests how far the two crystals would react in time, or whether this interface could be grown. Other faces, endings or oxygen contents can give very different values."], "caution": "Some of these results are doubtful; see the notes after them.", "substrate": {"formula": "Ge", "space_group": "Fd-3m", "lattice_lengths_A": [5.658, 5.658, 5.658], "face": "(111)", "cells_in_the_ending": 1, "outer_planes_before_relaxing": "Ge, Ge at 0.8 Å", "hse06_gap_eV": 0.67, "r2scan_rvv10_gap_without_spin_orbit_coupling_eV": 0.44, "spin_orbit_coupling_included": true, "bare_ionisation_energy_eV": 4.66, "bare_electron_affinity_eV": 3.99}, "film": {"formula": "TaP", "space_group": "I4_1md", "lattice_lengths_A": [3.318, 3.318, 11.35], "face": "(001)", "cells_in_the_ending": 1, "outer_planes_before_relaxing": "Ta, P at 0.9 Å, Ta at 2.8 Å", "on_the_relaxed_bare_face": "each element's outermost atom lies at a depth of 0.0 Å for P and 0.9 Å for Ta", "note": "The lattice lengths are the unstrained crystal's, and the bare levels the strained film's.", "bare_work_function_eV": 4.49}, "fit": "6 cells of TaP(001) on 5 of Ge(111), with [100] along [1-21], in 69.3 Å² and 135 atoms; the film is strained by +4.4% and +0.5% in the plane and −1.8% along its normal", "values": {"electron_barrier_eV": 0.78, "hole_barrier_eV": -0.11, "work_of_separation_J_per_m2": 1.55, "shortest_distance_across_A": 2.56, "interface_dipole_eV": -0.29}, "standard_errors": {"electron_barrier_eV": 0.2, "hole_barrier_eV": 0.2, "interface_dipole_eV": 0.2}, "definitions": {"electron_barrier_eV": "The substrate's conduction edge less the Fermi level.", "hole_barrier_eV": "The Fermi level less the substrate's valence edge.", "work_of_separation_J_per_m2": "The energy to part the interface into two relaxed slabs, with the film still strained.", "shortest_distance_across_A": "The shortest distance between an atom of the substrate and one of the film.", "interface_dipole_eV": "How far joining raises the film's levels against the substrate's, from where a common vacuum level puts them.", "standard_errors": "Rough allowances for a field in a slab, charge in r²SCAN's bands or a semimetal's gap on the k-mesh. They aren't statistical, and leave out the method's own error."}, "search": ["the learned potential PET-MAD, with D3's dispersion, relaxed 32 placings, and has a work of separation of 3.07 J/m² for the first joined cell, against its own bare slabs", "Ge ends, before relaxing and in one cell of its face, in Ge, Ge at 0.8 Å", "TaP ends, before relaxing and in one cell of its face, in Ta, P at 0.9 Å, Ta at 2.8 Å", "the far face of Ge, away from the interface, is capped with hydrogen, which the count of atoms includes"], "other_endings": [], "bonding": "shortest distance across 2.56 Å (P–Ge, the film's atom first); contacts within 1.17 times their covalent radii and 0.7 Å of both atoms' shortest: P–Ge 1.4 per nm² at 2.56 Å, Ta–Ge 5.8 per nm² at 2.82–3.02 Å", "structure": {"cell_A": [[0.0, 6.93, 0.0], [-10.002, -3.465, 0.0], [0.0, 0.0, 50.4]], "symbols": "Ge Ge Ge Ge Ge Ge Ge Ge Ge Ge Ge Ge Ge Ge H Ge Ge Ge Ge Ge Ge Ge Ge Ge Ge Ge Ge Ge Ge H Ge Ge Ge Ge Ge Ge Ge Ge Ge Ge Ge Ge Ge Ge H Ge Ge Ge Ge Ge Ge Ge Ge Ge Ge Ge Ge Ge Ge H Ge Ge Ge Ge Ge Ge Ge Ge Ge Ge Ge Ge Ge Ge H P Ta P Ta P Ta P Ta P Ta P Ta P Ta P Ta P Ta P Ta P Ta P Ta P Ta P Ta P Ta P Ta P Ta P Ta P Ta P Ta P Ta P Ta P Ta P Ta P Ta P Ta P Ta P Ta P Ta P Ta", "substrate_atoms": 75, "positions_from_the_learned_potential_A": [[-5.99, 1.16, 8.69], [-7.99, 2.31, 9.46], [-7.99, 2.31, 11.91], [-7.99, 0.0, 12.73], [-8.0, -0.0, 15.18], [-6.0, 1.15, 16.0], [-6.0, 1.15, 18.45], [-8.0, 2.31, 19.26], [-8.0, 2.31, 21.71], [-8.0, -0.0, 22.53], [-7.98, 0.0, 24.99], [-6.0, 1.15, 25.86], [-6.01, 1.33, 28.34], [-7.98, 2.3, 29.55], [-5.99, 1.16, 7.14], [-1.99, 1.16, 8.69], [-3.99, 2.31, 9.46], [-3.99, 2.31, 11.91], [-3.99, 0.0, 12.73], [-4.0, -0.0, 15.18], [-2.0, 1.15, 16.0], [-2.0, 1.15, 18.45], [-4.0, 2.31, 19.26], [-4.0, 2.31, 21.71], [-4.0, -0.0, 22.53], [-4.02, 0.0, 24.99], [-2.01, 1.16, 25.78], [-2.17, 1.24, 28.28], [-4.04, 2.3, 29.55], [-1.99, 1.16, 7.14], [-3.99, 4.62, 8.69], [-5.99, -1.15, 9.46], [-5.99, -1.15, 11.91], [-5.99, 3.47, 12.73], [-6.0, 3.46, 15.18], [-4.0, 4.62, 16.0], [-4.0, 4.62, 18.45], [-6.0, -1.15, 19.26], [-6.0, -1.15, 21.71], [-6.0, 3.46, 22.53], [-6.0, 3.46, 24.99], [-4.0, 4.63, 25.8], [-4.03, 4.47, 28.31], [-6.01, -1.08, 28.58], [-3.99, 4.62, 7.14], [-7.99, -2.31, 8.69], [-9.99, -1.15, 9.46], [-9.99, -1.15, 11.91], [-10.0, 3.47, 12.73], [0.0, 0.0, 15.18], [-8.0, -2.31, 16.0], [-8.0, -2.31, 18.45], [-10.0, -1.15, 19.26], [-10.0, -1.15, 21.71], [0.0, 0.0, 22.53], [-0.0, 0.01, 24.98], [-8.0, -2.3, 25.8], [-7.99, -2.46, 28.31], [-0.0, 2.31, 28.6], [-7.99, -2.31, 7.14], [-9.99, 1.16, 8.69], [-1.99, 5.78, 9.46], [-1.99, 5.78, 11.91], [-1.99, 3.47, 12.73], [-2.0, 3.46, 15.18], [0.0, 4.62, 16.0], [0.0, 4.62, 18.45], [-2.0, 5.77, 19.26], [-2.0, 5.77, 21.71], [-2.0, 3.46, 22.53], [-2.0, 3.47, 24.98], [-9.99, 1.16, 25.78], [-9.85, 1.25, 28.27], [-2.01, 5.77, 28.61], [-9.99, 1.16, 7.14], [-1.0, 0.14, 43.26], [-9.33, 1.87, 42.39], [-9.34, 3.61, 40.47], [-1.0, 5.34, 39.55], [-9.34, 1.89, 37.68], [-1.0, 0.15, 36.76], [-1.0, 5.35, 34.92], [-9.34, 3.62, 34.08], [-9.34, 0.15, 31.4], [-1.0, 5.35, 32.28], [-1.0, 3.6, 43.26], [-9.33, -1.59, 42.39], [-9.34, 0.14, 40.47], [-1.0, 1.88, 39.55], [-9.34, -1.58, 37.68], [-1.0, 3.62, 36.76], [-1.0, 1.89, 34.92], [-9.34, 0.15, 34.08], [-9.34, 3.62, 31.4], [-4.34, 5.35, 32.28], [-4.33, 0.14, 43.26], [-2.66, 5.34, 42.39], [-2.67, 0.14, 40.47], [-4.34, 5.34, 39.55], [-2.67, 5.35, 37.68], [-4.34, 0.15, 36.76], [-4.34, 5.35, 34.92], [-2.67, 0.15, 34.08], [-6.01, 0.15, 31.4], [-7.67, 1.89, 32.28], [-4.33, 3.6, 43.26], [-2.66, 1.87, 42.39], [-2.67, 3.61, 40.47], [-4.34, 1.88, 39.55], [-2.67, 1.89, 37.68], [-4.34, 3.62, 36.76], [-4.34, 1.89, 34.92], [-2.67, 3.62, 34.08], [-2.67, 3.62, 31.4], [-1.0, 1.89, 32.28], [-7.67, 0.14, 43.26], [-6.0, -1.59, 42.39], [-6.0, 0.14, 40.47], [-7.67, -1.59, 39.55], [-6.0, -1.58, 37.68], [-7.67, 0.15, 36.76], [-7.67, -1.58, 34.92], [-6.01, 0.15, 34.08], [-6.01, 3.62, 31.4], [-7.67, -1.58, 32.28], [-7.67, 3.6, 43.26], [-6.0, 1.87, 42.39], [-6.0, 3.61, 40.47], [-7.67, 1.88, 39.55], [-6.0, 1.89, 37.68], [-7.67, 3.62, 36.76], [-7.67, 1.89, 34.92], [-6.01, 3.62, 34.08], [-2.67, 0.15, 31.4], [-4.34, 1.89, 32.28]], "relaxed_positions_A": [[-5.99, 1.16, 8.69], [-7.99, 2.31, 9.46], [-7.99, 2.31, 11.91], [-7.99, 0.0, 12.73], [-8.0, 0.0, 15.18], [-6.0, 1.15, 16.0], [-6.0, 1.15, 18.45], [-8.0, 2.31, 19.26], [-8.0, 2.31, 21.71], [-8.0, 0.0, 22.53], [-8.01, -0.03, 24.97], [-6.0, 1.16, 25.68], [-6.0, 1.2, 28.08], [-7.92, 2.18, 29.2], [-5.99, 1.16, 7.14], [-1.99, 1.16, 8.69], [-3.99, 2.31, 9.46], [-3.99, 2.31, 11.91], [-3.99, 0.0, 12.73], [-4.0, 0.0, 15.18], [-2.0, 1.15, 16.0], [-2.0, 1.15, 18.45], [-4.0, 2.31, 19.26], [-4.0, 2.31, 21.71], [-4.0, 0.0, 22.53], [-3.99, -0.03, 24.97], [-2.01, 1.14, 25.78], [-2.1, 1.06, 28.21], [-4.08, 2.19, 29.2], [-1.99, 1.16, 7.14], [-3.99, 4.62, 8.69], [-5.99, -1.15, 9.46], [-5.99, -1.15, 11.91], [-5.99, 3.47, 12.73], [-6.0, 3.46, 15.18], [-4.0, 4.62, 16.0], [-4.0, 4.62, 18.45], [-6.0, -1.15, 19.26], [-6.0, -1.15, 21.71], [-6.0, 3.46, 22.53], [-6.0, 3.5, 25.0], [-4.0, 4.62, 25.9], [-3.9, 4.55, 28.42], [-6.0, -1.06, 28.98], [-3.99, 4.62, 7.14], [-7.99, -2.31, 8.69], [-9.99, -1.15, 9.46], [-9.99, -1.15, 11.91], [-10.0, 3.47, 12.73], [0.0, 0.0, 15.18], [-8.0, -2.31, 16.0], [-8.0, -2.31, 18.45], [-10.0, -1.15, 19.26], [-10.0, -1.15, 21.71], [0.0, 0.0, 22.53], [0.01, -0.0, 25.0], [-8.01, -2.31, 25.9], [-8.1, -2.38, 28.42], [-0.21, 2.25, 29.17], [-7.99, -2.31, 7.14], [-9.99, 1.16, 8.69], [-1.99, 5.78, 9.46], [-1.99, 5.78, 11.91], [-1.99, 3.47, 12.73], [-2.0, 3.46, 15.18], [0.0, 4.62, 16.0], [0.0, 4.62, 18.45], [-2.0, 5.77, 19.26], [-2.0, 5.77, 21.71], [-2.0, 3.46, 22.53], [-2.01, 3.46, 25.0], [-9.99, 1.14, 25.78], [-9.9, 1.06, 28.2], [-1.79, 5.71, 29.17], [-9.99, 1.16, 7.14], [-1.0, 0.19, 43.14], [-9.33, 1.92, 42.28], [-9.33, 3.65, 40.36], [-1.0, 5.39, 39.44], [-9.34, 1.93, 37.56], [-1.0, 0.2, 36.65], [-1.01, 5.4, 34.79], [-9.33, 3.67, 33.97], [-9.34, 0.19, 31.33], [-1.03, 5.4, 32.06], [-1.0, 3.65, 43.14], [-9.33, -1.54, 42.28], [-9.33, 0.19, 40.36], [-1.0, 1.92, 39.44], [-9.34, -1.53, 37.56], [-1.0, 3.67, 36.65], [-0.99, 1.93, 34.79], [-9.33, 0.21, 33.97], [-9.34, 3.67, 31.32], [-4.33, 5.38, 32.16], [-4.33, 0.19, 43.14], [-2.66, 5.38, 42.28], [-2.66, 0.19, 40.36], [-4.33, 5.39, 39.44], [-2.67, 5.4, 37.56], [-4.34, 0.2, 36.65], [-4.34, 5.4, 34.81], [-2.68, 0.21, 33.97], [-6.01, 0.14, 31.23], [-7.67, 1.92, 32.0], [-4.33, 3.65, 43.14], [-2.66, 1.92, 42.28], [-2.66, 3.65, 40.36], [-4.33, 1.92, 39.44], [-2.67, 1.93, 37.56], [-4.34, 3.67, 36.65], [-4.33, 1.93, 34.79], [-2.67, 3.67, 33.97], [-2.67, 3.67, 31.32], [-0.98, 1.94, 32.06], [-7.66, 0.19, 43.14], [-5.99, -1.54, 42.28], [-6.0, 0.19, 40.36], [-7.67, -1.54, 39.44], [-6.0, -1.53, 37.56], [-7.67, 0.2, 36.65], [-7.67, -1.53, 34.81], [-6.0, 0.21, 33.96], [-6.0, 3.68, 31.34], [-7.68, -1.55, 32.16], [-7.66, 3.65, 43.14], [-5.99, 1.92, 42.28], [-6.0, 3.65, 40.36], [-7.67, 1.92, 39.44], [-6.0, 1.93, 37.56], [-7.67, 3.67, 36.65], [-7.67, 1.93, 34.79], [-6.0, 3.66, 33.97], [-2.67, 0.19, 31.33], [-4.34, 1.92, 32.0]], "largest_force_eV_per_A": 0.063}, "notes_on_the_results": {"warnings": ["Alone, the slab of Ge has states deep in its gap, as a face that isn't fully reconstructed does. Its bare levels, the dipole and the work may therefore be far from a real surface's, and so may the line-up where the crystals hardly bond.", "The Fermi level has reached r²SCAN's own valence band, whose carriers hold it back, so the barriers are less sure. The edges are read just behind the relaxed atoms.", "A negative barrier's size isn't reliable, since the edges were corrected after the charge had settled, and the k-mesh misses the band's extremum. It means that there is little or no barrier, and that the other is about the gap.", "TaP has few states at its Fermi level, which its faces, strain or doping can therefore move, and it's calculated without spin–orbit coupling.", "The joined cell has rearranged, moving an atom of Ta in TaP by 2.0 Å, and another search could end elsewhere.", "Alone, the slab of TaP has rearranged, moving an atom of Ta by 2.0 Å, much as in the joined cell. Its bare levels are that slab's, and the work is measured against it.", "The new slab is one more start, and not a search of the face's reconstructions, and the second joined cell is one more placing. A lower joined cell would have a higher work, and could have another line-up and dipole. The comparison with measurements had each search's own bare slabs and joined cell, so it doesn't test a work that is found this way."]}, "run_times": ["structure search with the learned potential PET-MAD and D3 (135 atoms): 174 s on 16 vCPUs (AMD EPYC).", "r²SCAN+rVV10 potentials and edges of a bulk crystal in our DFT code (2 atoms): 3 s on 16 vCPUs (AMD EPYC).", "HSE06 band edges of a bulk crystal in our DFT code (2 atoms): 4 s on 16 vCPUs (AMD EPYC).", "r²SCAN+rVV10 relaxation of a slab in our DFT code, 3 runs (60 to 135 atoms): 226 to 664 s each on 16 vCPUs (AMD EPYC, Intel Xeon).", "r²SCAN+rVV10 single point of a slab in our DFT code (135 atoms): 339 s on 60 vCPUs (Intel Xeon).", "r²SCAN+rVV10 single point of a slab in our DFT code, 2 runs (60 to 75 atoms): 145 to 254 s each on 16 vCPUs (Intel Xeon).", "r²SCAN+rVV10 single point of a slab in our DFT code, 2 runs (135 atoms): 205 to 281 s each on 60 vCPUs (AMD EPYC).", "r²SCAN+rVV10 single point of a slab in our DFT code (75 atoms): 91 s on 32 vCPUs (AMD EPYC).", "r²SCAN+rVV10 single point of a slab in our DFT code, 2 runs (60 atoms): 106 to 113 s each on 16 vCPUs (AMD EPYC).", "potentials and band edges of a bulk crystal in our DFT code, in r²SCAN+rVV10 (2 atoms): 7 s on 16 vCPUs (AMD EPYC).", "r²SCAN+rVV10 relaxation of a slab in our DFT code (60 atoms): 129 s on 16 vCPUs (Intel Xeon).", "search of a film's placings with the learned potential PET-MAD and D3 (135 atoms): 80 s on 16 vCPUs (AMD EPYC).", "r²SCAN+rVV10 relaxation of a slab in our DFT code (135 atoms): 279 s on 32 vCPUs (AMD EPYC).", "HSE06 band edges of Ge, at listed points and over the zone, in our DFT code (2 atoms): 8 s on 16 vCPUs (AMD EPYC)."]}